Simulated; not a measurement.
{"series": "Adsorption of ethyl compounds, EtX, on bare rutile TiO₂(110)", "what_changes": "the head group X", "about": "These values are gathered from the members' own records, and the series may have further members that aren't given here. A pair of members is compared in the methods that have both. The methods disagree on it if two put it in opposite orders, each by more than any stated margin, and it's otherwise too close to tell if one is within that margin. Signs are counted likewise. A percentage is null where the mean size is within the margin. Agreement between methods doesn't show that they're right.", "quantities": [{"quantity": "adsorption energy, in eV", "methods_and_checks": ["Plane-wave PAW DFT, with one adsorbate in a periodic slab's cell. A learned potential proposed the poses, r²SCAN+rVV10 relaxed the best, and the other functionals took its lowest structure, which they relaxed again on metals and left as it was elsewhere, so another form may be lower in them. Each value is for the lowest structure found in which the adsorbate stays whole, counted from the clean slab and the free adsorbate, and is negative for binding. A member that reacted in every start, or in effect in its lowest structure, is missing. Reactions weren't searched for and no barrier was calculated, so a member with no remark on a lower product may be only metastable too. Members can also differ in their cell, as each one's coverage shows, and unlike surfaces in their slab's thickness and in how fully they're ended."], "members": [{"member": "C2H6", "note": "0.9 per nm²; H partly bonded to the surface's Ti at 2.44 Å", "r²SCAN+rVV10": -0.46, "rev-vdW-DF2": -0.36, "RPBE-D3": -0.43, "HSE06-D3": -0.49, "ωB97M-V": -0.48}, {"member": "EtOH", "note": "0.9 per nm²; O bonded to the surface's Ti at 2.14 Å, hydrogen-bonded", "r²SCAN+rVV10": -1.47, "rev-vdW-DF2": -1.28, "RPBE-D3": -1.19, "HSE06-D3": -1.46, "ωB97M-V": -1.5}, {"member": "EtSH", "note": "0.9 per nm²; S bonded to the surface's Ti at 2.65 Å, hydrogen-bonded; its class is unchecked against measurements", "r²SCAN+rVV10": -1.21, "rev-vdW-DF2": -1.06, "RPBE-D3": -1.05, "HSE06-D3": -1.34, "ωB97M-V": -1.21}], "agreement": {"margin": 0.05, "all methods": {"on_each_member's_sign": {"agree": 3, "disagree": 0}, "on_each_pair's_order": {"agree": 3, "disagree": 0}}, "rev-vdW-DF2 against r²SCAN+rVV10": {"on_each_member's_sign": {"agree": 3, "disagree": 0}, "on_each_pair's_order": {"agree": 3, "disagree": 0}, "mean_difference": 0.147, "mean_absolute_difference_as_percent_of_the_mean_size": 14.0, "mean_absolute_difference_in_changes_between_members_as_percent_of_their_mean_size": 8.9}, "RPBE-D3 against r²SCAN+rVV10": {"on_each_member's_sign": {"agree": 3, "disagree": 0}, "on_each_pair's_order": {"agree": 3, "disagree": 0}, "mean_difference": 0.157, "mean_absolute_difference_as_percent_of_the_mean_size": 15.0, "mean_absolute_difference_in_changes_between_members_as_percent_of_their_mean_size": 24.8}, "HSE06-D3 against r²SCAN+rVV10": {"on_each_member's_sign": {"agree": 3, "disagree": 0}, "on_each_pair's_order": {"agree": 3, "disagree": 0}, "mean_difference": -0.05, "mean_absolute_difference_as_percent_of_the_mean_size": 5.4, "mean_absolute_difference_in_changes_between_members_as_percent_of_their_mean_size": 13.9}, "ωB97M-V against r²SCAN+rVV10": {"on_each_member's_sign": {"agree": 3, "disagree": 0}, "on_each_pair's_order": {"agree": 3, "disagree": 0}, "mean_difference": -0.0167, "mean_absolute_difference_as_percent_of_the_mean_size": 1.6, "mean_absolute_difference_in_changes_between_members_as_percent_of_their_mean_size": 3.0}}}]}